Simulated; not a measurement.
{"material": "Pnma Sr₂Si(001) on P6₃/mmc K₃P(0001)", "family": "junctions of semiconductors and insulators", "design": {"substrate": "K3P", "film": "Sr2Si", "fit": 1}, "method": "One abrupt interface between two stoichiometric slabs in vacuum, at 0 K, with the film strained to the substrate. Indices are on the axes of each space group's standard setting. Each crystal was relaxed beforehand in r²SCAN+rVV10 in VASP. The learned potential PET-MAD ranked its faces and endings, and with D3 chose the arrangement, and but for magnetic metals and some other magnets set the film's thinning and inner displacements and each slab's far face, which DFT holds as they are. r²SCAN+rVV10 in our DFT code (PAW, 480 eV, dipole correction) relaxed up to 6 Å on each side of the interface, and the same atoms of each slab alone, for up to three pairs of endings. The values are those of the pair with the highest work of separation less the cost of its two cuts, which is the potential's less what the bare slabs gain in DFT. Band edges are those of the unstrained bulk crystals in HSE06, plus any spin–orbit shift from r²SCAN in VASP, lined up by the atoms' potentials in each slab's middle, and followed to the interface along any field there.", "check_against_measurements": {"summary": "The valence offsets were compared with published measurements on 103 pairs, whatever face was measured, and the conduction offsets on 40, many of them derived from measured gaps. They were 0.91 and 0.93 eV off (root mean square). Half of the valence offsets were within 0.38 eV, but 19 missed by over 1 eV, and the worst by 3.9 eV. Sorted afterwards, those with a face that is said to be made neutral by a partly filled plane, or with a warning of a field, did no better than predicting no change, and those with a gap of over 6 eV were about 1.2 eV off. The work and the dipole are unchecked. About a fifth of the library was added after this comparison: most of its magnets, ordered alloys and semimetals, every crystal of over 24 atoms, and those with Pr, Nd or a noble gas.", "properties": {"valence offset": {"bar": "missed, with a mean error in a change of 0.92 eV, against a bar of 0.35 and 1.76 for predicting no change", "least_change_taken_as_resolved": "0.95 eV"}, "conduction offset": {"bar": "missed, with a mean error in a change of 0.70 eV, against a bar of 0.35 and 1.42 for predicting no change", "least_change_taken_as_resolved": "0.95 eV"}}}, "warnings": ["Nothing tests how far the two crystals would react in time, or whether this interface could be grown. Other faces, endings or oxygen contents can give very different values."], "caution": "Some of these results are doubtful; see the notes after them.", "substrate": {"formula": "K3P", "space_group": "P6_3/mmc", "lattice_lengths_A": [5.642, 5.642, 9.967], "face": "(0001)", "cells_in_the_ending": 1, "outer_planes_before_relaxing": "K, KP at 1.7 Å", "on_the_relaxed_bare_face": "each element's outermost atom lies at a depth of 0.0 Å for K and 1.8 Å for P", "hse06_gap_eV": 0.87, "r2scan_rvv10_gap_without_spin_orbit_coupling_eV": 0.59, "spin_orbit_coupling_included": false, "bare_ionisation_energy_eV": 2.39, "bare_electron_affinity_eV": 1.51}, "film": {"formula": "Sr2Si", "space_group": "Pnma", "lattice_lengths_A": [8.091, 5.12, 9.56], "face": "(001)", "cells_in_the_ending": 1, "outer_planes_before_relaxing": "Sr, SrSi at 0.8 Å, SrSi at 2.5 Å", "on_the_relaxed_bare_face": "each element's outermost atom lies at a depth of 0.0 Å for Sr and 0.8 Å for Si", "note": "The lattice lengths are the unstrained crystal's, and the bare levels the strained film's.", "hse06_gap_eV": 0.79, "r2scan_rvv10_gap_without_spin_orbit_coupling_eV": 0.59, "spin_orbit_coupling_included": true, "bare_ionisation_energy_eV": 2.81, "bare_electron_affinity_eV": 2.01}, "fit": "2 cells of Sr₂Si(001) on 3 of K₃P(0001), with [110] along [1-100], in 82.7 Å² and 120 atoms; the film is strained by +4.6% and −4.6% in the plane and +0.2% along its normal", "values": {"valence_offset_eV": 0.69, "conduction_offset_eV": 0.61, "work_of_separation_J_per_m2": 0.53, "shortest_distance_across_A": 3.09, "interface_dipole_eV": 1.11, "alignment": "staggered (type II), with the lower conduction edge in K₃P and the higher valence edge in Sr₂Si"}, "standard_errors": {"valence_offset_eV": 0.2, "conduction_offset_eV": 0.2, "interface_dipole_eV": 0.2}, "definitions": {"valence_offset_eV": "The film's valence edge less the substrate's.", "conduction_offset_eV": "The film's conduction edge less the substrate's.", "work_of_separation_J_per_m2": "The energy to part the interface into two relaxed slabs, with the film still strained.", "shortest_distance_across_A": "The shortest distance between an atom of the substrate and one of the film.", "interface_dipole_eV": "How far joining raises the film's levels against the substrate's, from where a common vacuum level puts them.", "standard_errors": "Rough allowances for tied endings, a field in a slab, charge in r²SCAN's bands or a semimetal's gap on the k-mesh. They aren't statistical, and leave out the method's own error."}, "search": ["the learned potential PET-MAD, with D3's dispersion, relaxed 32 placings, and has a work of separation of 0.55 J/m² for this one", "K₃P ends, before relaxing and in one cell of its face, in K, KP at 1.7 Å", "Sr₂Si ends, before relaxing and in one cell of its face, in Sr, SrSi at 0.8 Å, SrSi at 2.5 Å"], "other_endings": [], "bonding": "shortest distance across 3.09 Å (Sr–P, the film's atom first); contacts within 1.17 times their covalent radii and 0.7 Å of both atoms' shortest: Sr–P 2.4 per nm² at 3.09–3.32 Å, Si–K 2.4 per nm² at 3.23–3.51 Å, Sr–K 7.3 per nm² at 3.39–3.99 Å", "structure": {"cell_A": [[0.0, 9.772, 0.0], [-8.463, -4.886, 0.0], [0.0, 0.0, 61.44]], "symbols": "K K P K K K P K K K P K K K P K K K P K K K P K K K P K K K P K K K P K K K P K K K P K K K P K K K P K K K P K K K P K Sr Si Sr Sr Si Sr Sr Si Sr Sr Si Sr Sr Si Sr Sr Si Sr Sr Si Sr Sr Si Sr Sr Si Sr Sr Si Sr Sr Si Sr Sr Si Sr Sr Si Sr Sr Si Sr Sr Si Sr Sr Si Sr Sr Si Sr Sr Si Sr Sr Si Sr Sr Si Sr", "substrate_atoms": 60, "positions_from_the_learned_potential_A": [[-5.63, 3.26, 6.84], [-5.63, -0.0, 8.59], [-2.82, 1.62, 8.6], [-5.64, 3.26, 10.3], [-2.82, 1.63, 11.93], [-5.64, -0.0, 13.61], [-5.64, 3.26, 13.61], [-2.82, 1.63, 15.29], [-5.64, 3.26, 16.91], [-5.64, -0.0, 18.59], [-2.82, 1.63, 18.59], [-5.64, 3.26, 20.28], [-2.82, 1.63, 21.89], [-5.64, -0.0, 23.58], [-5.64, 3.26, 23.58], [-2.82, 1.63, 25.26], [-5.86, 3.18, 26.95], [-5.75, -0.02, 28.84], [-2.88, 1.62, 28.55], [-5.21, 3.95, 30.17], [-8.45, -1.63, 6.84], [-8.45, 4.88, 8.59], [-5.65, 6.5, 8.6], [-0.0, 3.26, 10.3], [-5.64, -3.26, 11.93], [0.0, 0.0, 13.61], [0.0, 3.26, 13.61], [-5.64, -3.26, 15.29], [0.0, 3.26, 16.91], [0.0, 0.0, 18.59], [-5.64, -3.26, 18.59], [0.0, 3.26, 20.28], [-5.64, -3.26, 21.89], [0.0, 0.0, 23.58], [0.0, 3.26, 23.58], [-5.64, -3.26, 25.26], [-8.24, -1.91, 27.0], [-8.37, -4.75, 29.26], [-5.44, 6.55, 28.38], [-0.98, 3.53, 30.5], [-2.81, 8.14, 6.84], [-2.81, 4.88, 8.59], [-0.0, 6.5, 8.6], [-2.82, 8.14, 10.3], [0.0, 6.51, 11.93], [-2.82, 4.89, 13.61], [-2.82, 8.14, 13.61], [0.0, 6.51, 15.29], [-2.82, 8.14, 16.91], [-2.82, 4.89, 18.59], [0.0, 6.51, 18.59], [-2.82, 8.14, 20.28], [0.0, 6.51, 21.89], [-2.82, 4.89, 23.58], [-2.82, 8.14, 23.58], [0.0, 6.51, 25.26], [-2.85, -1.33, 26.86], [-2.71, 4.84, 27.68], [-0.04, 6.46, 28.99], [-2.85, 7.53, 30.0], [-1.53, 7.83, 54.6], [-4.52, -2.22, 53.83], [-1.89, 2.34, 53.95], [-2.89, 5.49, 52.23], [-0.28, 0.23, 52.11], [-3.52, -0.49, 51.39], [-1.43, 3.13, 49.9], [-2.39, 6.36, 49.27], [-0.73, 9.23, 48.94], [-4.11, -1.5, 47.5], [-2.44, 1.37, 47.17], [-3.39, 4.64, 46.56], [-1.28, 8.3, 45.09], [-4.56, -2.29, 44.48], [-2.0, 2.17, 44.15], [-2.84, 5.57, 42.7], [-0.28, 0.25, 42.38], [-3.56, -0.57, 41.77], [-1.45, 3.09, 40.3], [-2.39, 6.36, 39.68], [-0.73, 9.23, 39.36], [-4.11, -1.5, 37.92], [-2.44, 1.37, 37.59], [-3.49, 4.59, 36.98], [-1.39, 8.33, 35.35], [-4.63, -2.39, 35.02], [-1.84, 2.29, 34.58], [-2.96, 5.58, 33.23], [-0.3, 0.26, 32.77], [-3.1, 0.76, 31.46], [-5.76, 0.51, 54.6], [-0.29, 5.11, 53.83], [-6.12, 4.78, 53.95], [-7.12, -1.84, 52.23], [-4.51, 2.67, 52.11], [-7.75, 1.95, 51.39], [-5.66, 5.57, 49.9], [-6.63, -0.97, 49.27], [-4.96, 1.9, 48.94], [-8.34, 0.95, 47.5], [-6.67, 3.82, 47.17], [-7.62, -2.69, 46.56], [-5.51, 0.97, 45.09], [-0.33, 5.04, 44.48], [-6.23, 4.61, 44.15], [-7.07, -1.76, 42.7], [-4.51, 2.7, 42.38], [-7.79, 1.87, 41.77], [-5.68, 5.53, 40.3], [-6.63, -0.97, 39.68], [-4.96, 1.9, 39.36], [-8.34, 0.95, 37.92], [-6.67, 3.82, 37.59], [-7.56, -2.72, 36.98], [-5.44, 0.91, 35.4], [-0.19, 5.13, 34.63], [-6.33, 4.59, 34.6], [-6.82, -1.93, 32.95], [-4.48, 2.8, 33.1], [-7.72, 2.15, 32.04]], "relaxed_positions_A": [[-5.63, 3.26, 6.84], [-5.63, -0.0, 8.59], [-2.82, 1.62, 8.6], [-5.64, 3.26, 10.3], [-2.82, 1.63, 11.93], [-5.64, 0.0, 13.61], [-5.64, 3.26, 13.61], [-2.82, 1.63, 15.29], [-5.64, 3.26, 16.91], [-5.64, 0.0, 18.59], [-2.82, 1.63, 18.59], [-5.64, 3.26, 20.28], [-2.82, 1.63, 21.89], [-5.64, 0.0, 23.58], [-5.64, 3.26, 23.58], [-2.82, 1.63, 25.26], [-5.85, 3.17, 26.97], [-5.75, -0.03, 28.83], [-2.87, 1.62, 28.52], [-5.22, 3.96, 30.17], [-8.45, -1.63, 6.84], [-8.45, 4.88, 8.59], [-5.65, 6.5, 8.6], [-0.0, 3.26, 10.3], [-5.64, -3.26, 11.93], [0.0, 0.0, 13.61], [0.0, 3.26, 13.61], [-5.64, -3.26, 15.29], [0.0, 3.26, 16.91], [0.0, 0.0, 18.59], [-5.64, -3.26, 18.59], [0.0, 3.26, 20.28], [-5.64, -3.26, 21.89], [0.0, 0.0, 23.58], [0.0, 3.26, 23.58], [-5.64, -3.26, 25.26], [-8.25, -1.91, 27.01], [-8.37, -4.75, 29.27], [-5.44, 6.55, 28.34], [-0.97, 3.54, 30.48], [-2.81, 8.14, 6.84], [-2.81, 4.88, 8.59], [-0.0, 6.5, 8.6], [-2.82, 8.14, 10.3], [0.0, 6.51, 11.93], [-2.82, 4.89, 13.61], [-2.82, 8.14, 13.61], [0.0, 6.51, 15.29], [-2.82, 8.14, 16.91], [-2.82, 4.89, 18.59], [0.0, 6.51, 18.59], [-2.82, 8.14, 20.28], [0.0, 6.51, 21.89], [-2.82, 4.89, 23.58], [-2.82, 8.14, 23.58], [0.0, 6.51, 25.26], [-2.84, -1.34, 26.86], [-2.71, 4.83, 27.67], [-0.03, 6.46, 28.91], [-2.84, 7.51, 29.99], [-1.54, 7.84, 54.63], [-4.52, -2.22, 53.87], [-1.89, 2.34, 53.98], [-2.89, 5.5, 52.26], [-0.29, 0.23, 52.15], [-3.52, -0.49, 51.42], [-1.43, 3.13, 49.93], [-2.4, 6.37, 49.3], [-0.73, 9.23, 48.98], [-4.12, -1.49, 47.54], [-2.44, 1.38, 47.21], [-3.4, 4.64, 46.6], [-1.28, 8.3, 45.12], [-4.56, -2.29, 44.51], [-2.0, 2.17, 44.19], [-2.84, 5.57, 42.74], [-0.28, 0.26, 42.41], [-3.57, -0.57, 41.8], [-1.45, 3.09, 40.33], [-2.4, 6.37, 39.72], [-0.73, 9.23, 39.39], [-4.12, -1.49, 37.95], [-2.44, 1.38, 37.62], [-3.5, 4.6, 37.03], [-1.43, 8.34, 35.35], [-4.66, -2.41, 35.08], [-1.83, 2.31, 34.6], [-2.98, 5.58, 33.25], [-0.29, 0.27, 32.76], [-3.09, 0.77, 31.49], [-5.77, 0.51, 54.63], [-0.29, 5.11, 53.87], [-6.12, 4.78, 53.98], [-7.12, -1.83, 52.26], [-4.52, 2.68, 52.15], [-7.76, 1.95, 51.42], [-5.67, 5.58, 49.93], [-6.63, -0.96, 49.3], [-4.96, 1.9, 48.98], [-8.35, 0.95, 47.54], [-6.68, 3.82, 47.21], [-7.63, -2.69, 46.6], [-5.51, 0.98, 45.12], [-0.33, 5.04, 44.51], [-6.23, 4.61, 44.19], [-7.08, -1.76, 42.74], [-4.51, 2.7, 42.41], [-7.8, 1.87, 41.8], [-5.69, 5.54, 40.33], [-6.63, -0.96, 39.72], [-4.96, 1.9, 39.39], [-8.35, 0.95, 37.95], [-6.68, 3.82, 37.62], [-7.56, -2.71, 37.06], [-5.43, 0.9, 35.41], [-0.19, 5.15, 34.65], [-6.36, 4.6, 34.66], [-6.84, -1.95, 32.97], [-4.5, 2.82, 33.11], [-7.71, 2.16, 32.08]], "largest_force_eV_per_A": 0.035}, "notes_on_the_results": {"warnings": ["The slab of K₃P carries a field, by which its levels are put 0.14 eV lower at the interface than in its middle. The values are less sure for that.", "Alone, the slab of Sr₂Si has states deep in its gap, as a face that isn't fully reconstructed does. Its bare levels, the dipole and the work may therefore be far from a real surface's, and so may the line-up where the crystals hardly bond.", "In r²SCAN's narrower gaps the two crystals' bands overlap, so charge that passes between them may make the offsets too small.", "The joined cell has rearranged, moving an atom of Sr in Sr₂Si by 1.6 Å, and another search could end elsewhere."]}, "run_times": ["structure search with the learned potential PET-MAD and D3 (120 atoms): 220 s on 16 vCPUs (AMD EPYC).", "r²SCAN+rVV10 potentials and edges of a bulk crystal in our DFT code, 2 runs (8 to 12 atoms): 6 to 7 s each on 16 vCPUs (AMD EPYC).", "HSE06 band edges of a bulk crystal in our DFT code, 2 runs (8 to 12 atoms): 8 to 10 s each on 16 vCPUs (AMD EPYC).", "r²SCAN+rVV10 relaxation of a slab in our DFT code (120 atoms): 766 s on 16 vCPUs (AMD EPYC).", "r²SCAN+rVV10 single point of a slab in our DFT code (120 atoms): 413 s on 60 vCPUs (AMD EPYC).", "r²SCAN+rVV10 relaxation of a slab in our DFT code, 2 runs (60 atoms): 26 to 32 s each on 16 vCPUs (AMD EPYC).", "r²SCAN+rVV10 single point of a slab in our DFT code, 2 runs (60 atoms): 81 to 146 s each on 16 vCPUs (Intel Xeon).", "r²SCAN+rVV10 single point of a slab in our DFT code, with no result as it stopped with an error, 2 runs: 250 to 283 s each on 16 vCPUs (AMD EPYC)."]}